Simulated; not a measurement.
{"formula": "V2S3", "space_group": "P2_1/c", "property": "orbital make-up of the electronic states", "method": {"name": "r²SCAN, with Löwdin's projections of the states", "program": "our DFT code", "known_error": "In our tests on 61 crystals, our DFT code and VASP agreed within 0.05 eV on a centre and 1 point on a share nine times in ten, but another choice of orbitals often changes a share by 10 to 60% of itself, and typically moves a centre by 0.1 eV, or by 0.3 for an early metal's d and 0.7 for a metal's p."}, "notes": ["Our DFT code projects the states on free atoms' orbitals, made orthogonal by Löwdin's method, and our own script averages over energy, so counts and shares are approximate.", "A shell's centre is the mean energy of the middle 80% of its filled states, over all its element's atoms, and its marks are the means around their 10% and 90% points. Its count includes its share of the bonds, so a formally empty shell has one too.", "Energies are from the Fermi level, and states are counted down to −17 eV. A shell may have gaps between its marks, so its centre is a mean and needn't be a level. Weight in a distant band can pull a mark far out, and the centre too.", "Densities of states are of both spins, and are converged to about 5%, except beside narrow peaks and in dips. Those at the Fermi level are averaged over about 0.1 eV, so beside a steep edge they take in its tail.", "The rest of the states lies in shells that aren't named, such as most elements' outer s, or in no orbital, as between the atoms. Most metals' empty p shells aren't projected on, so their neighbours' counts and shares take in part of that weight.", "The remaining notes are on the crystal's structure and ground state.", "Without a U, r²SCAN can turn an insulating sulfide or selenide with moments into a metal, as r²SCAN did GaV₄S₈ in our tests, though most such metals had no gap in HSE06 either.", "r²SCAN can give a metal moments that are too large, or that the real one lacks, and can choose the wrong order.", "r²SCAN's large moments on V made several metals' volumes over 5% too large in our tests."], "caution": "The crystal's structure or ground state is in some doubt; see the notes after the results.", "values": {"filled_shells": {"V 3d": {"electrons_per_atom": 3.7, "centre_eV": -2.17, "lower_mark_eV": -5.9, "upper_mark_eV": -0.3}, "S 3p": {"electrons_per_atom": 4.6, "centre_eV": -3.63, "lower_mark_eV": -5.5, "upper_mark_eV": -1.6}}, "states_at_the_fermi_level_per_eV_per_atom": 0.26, "mean_states_per_eV_per_atom_in_ranges_from_the_fermi_level": {"−1.5 to 0 eV": 0.6, "−0.3 to 0 eV": 0.69, "0 to 0.3 eV": 0.21, "0 to 1.5 eV": 0.4}, "shares_at_the_fermi_level_percent": {"V 3d": 68, "S 3p": 29, "the rest": 3}, "states_at_the_fermi_level_per_eV_per_atom_of_its_element": {"V 3d": 0.43, "S 3p": 0.13}}, "structure": {"cell": {"a": 5.995, "b": 10.081, "c": 11.4, "beta": 90.04}, "sites": [["V", "4e", 0.2316, 0.0828, 0.4886], ["V", "4e", 0.2362, 0.7466, 0.4986], ["V", "4e", 0.2426, 0.0761, 0.008], ["V", "4e", 0.261, 0.0838, 0.7468], ["S", "4e", 0.0755, 0.586, 0.8722], ["S", "4e", 0.0861, 0.2441, 0.8743], ["S", "4e", 0.0872, 0.5817, 0.3725], ["S", "4e", 0.4121, 0.5797, 0.1151], ["S", "4e", 0.4168, 0.247, 0.6156], ["S", "4e", 0.4214, 0.5863, 0.6225]], "relaxed_in": "r²SCAN", "starting_structure": "a guess, made by putting other elements into another crystal's structure, and relaxing or resizing it with learned potentials"}, "ground_state": {"method": "r²SCAN", "program": "our DFT code", "energy_above_hull_meV_per_atom": 18, "magnetic_order": "antiferromagnetic", "kind_of_order_is_decided_in_this_method": false}, "notes_on_the_results": {"notes": ["Within 1.5 eV of the Fermi level the density of states, per eV and atom and averaged over about 0.1 eV, is highest (0.99) at −0.70 eV. It stays above half of that from −0.93 to −0.08 eV. Within 1.5 eV of the Fermi level it is lowest (0.16) at +0.10 eV.", "The remaining notes are on the crystal's structure and ground state.", "The crystal's relaxation began in space group P-31c with 20 atoms in the primitive cell, and didn't keep that symmetry.", "The magnetic order is undecided, since the states that were compared may fill their orbitals differently.", "Against the structure on which the magnetic orders were first compared, the lowest one's relaxation strains the crystal by up to 3.4% and shifts atoms by up to 0.17 Å."]}, "run_times": {"this_property": ["Our DFT code, r²SCAN single point with density of states (80 atoms, 36 k-points, 252-point k-mesh for the density of states, spin-polarised): 21 min on 16 vCPUs (AMD EPYC)."]}}